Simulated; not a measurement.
{"formula": "KYNb6Br18", "space_group": "R3", "property": "orbital make-up of the electronic states", "method": {"name": "r²SCAN+rVV10, with Löwdin's projections of the states", "program": "our DFT code", "known_error": "In our tests on 61 crystals, our DFT code and VASP agreed within 0.05 eV on a centre and 1 point on a share nine times in ten, but another choice of orbitals often changes a share by 10 to 60% of itself, and typically moves a centre by 0.1 eV, or by 0.3 for an early metal's d and 0.7 for a metal's p."}, "notes": ["Our DFT code projects the states on free atoms' orbitals, made orthogonal by Löwdin's method, and our own script averages over energy, so counts and shares are approximate.", "A shell's centre is the mean energy of the middle 80% of its filled states, over all its element's atoms, and its marks are the means around their 10% and 90% points. Its count includes its share of the bonds, so a formally empty shell has one too.", "Energies are from the valence-band top, and states are counted down to −17 eV. A shell may have gaps between its marks, so its centre is a mean and needn't be a level. Weight in a distant band can pull a mark far out, and the centre too.", "The shares of the highest filled and the lowest empty state are means over any states that are degenerate with them. Those within 0.3 eV can differ, since a flatter band nearby can outweigh that state.", "The rest of the states lies in shells that aren't named, such as most elements' outer s, or in no orbital, as between the atoms. Most metals' empty p shells aren't projected on, so their neighbours' counts and shares take in part of that weight.", "The d shell of Y is wide enough to take in part of the neighbours' states, so its weight in the filled states can be too high.", "These states are calculated without spin–orbit coupling, which would split Br 4p.", "The remaining notes are on the crystal's structure and ground state.", "The gap of a halide in r²SCAN+rVV10 is typically 25 to 35% too narrow, by our tests."], "values": {"filled_shells": {"K 3p": {"electrons_per_atom": 6.0, "centre_eV": -14.32, "lower_mark_eV": -14.4, "upper_mark_eV": -14.3}, "Y 4d": {"electrons_per_atom": 1.6, "centre_eV": null, "lower_mark_eV": null, "upper_mark_eV": -2.3}, "Nb 4d": {"electrons_per_atom": 4.0, "centre_eV": -2.82, "lower_mark_eV": null, "upper_mark_eV": -0.8}, "Br 4p": {"electrons_per_atom": 5.3, "centre_eV": -3.62, "lower_mark_eV": -5.3, "upper_mark_eV": -2.0}}, "shares_within_0.3_eV_of_the_valence_band_top_percent": {"Nb 4d": 60, "Br 4p": 35, "the rest": 4}, "shares_within_0.3_eV_of_the_conduction_band_bottom_percent": {"Nb 4d": 78, "Br 4p": 19, "the rest": 3}, "shares_of_the_highest_filled_state_percent": {"Nb 4d": 61, "Br 4p": 36, "the rest": 4}, "shares_of_the_lowest_empty_state_percent": {"Nb 4d": 75, "Br 4p": 21, "the rest": 4}}, "structure": {"cell": {"a": 9.735, "c": 26.707}, "sites": [["K", "3a", 0, 0, 0.0019], ["Y", "3a", 0, 0, 0.2803], ["Nb", "9b", 0.0371, 0.1899, 0.8269], ["Nb", "9b", 0.1814, 0.7048, 0.4039], ["Br", "9b", 0.0368, 0.2528, 0.2223], ["Br", "9b", 0.046, 0.2321, 0.6712], ["Br", "9b", 0.0562, 0.2456, 0.4493], ["Br", "9b", 0.1192, 0.7063, 0.0083], ["Br", "9b", 0.1432, 0.7214, 0.7817], ["Br", "9b", 0.1451, 0.7125, 0.5592]], "relaxed_in": "r²SCAN+rVV10", "starting_structure": "a guess, made by putting other elements into another crystal's structure, and relaxing or resizing it with learned potentials"}, "ground_state": {"method": "r²SCAN+rVV10", "program": "our DFT code", "energy_above_hull_meV_per_atom": 0, "magnetic_order": "none"}, "notes_on_the_results": {"notes": ["Part of Y 4d lies far down, among the s bands, which pull its lower mark down to −14.6 eV, and can pull its centre too, which comes out at −4.54 eV, so neither is given as a value.", "Part of Nb 4d lies far down, among the s bands, which pull its lower mark down to −7.3 eV, so that isn't given as a value.", "The highest energy at which K 3p holds most of the states is −14.28 eV, and the next band begins 8.15 eV above that."]}, "run_times": {"this_property": ["Our DFT code, r²SCAN+rVV10 single point with density of states (26 atoms, 3×3×3 k-mesh, 7×7×7 k-mesh for the density of states): 2.6 min on 16 vCPUs (Intel Xeon)."]}}